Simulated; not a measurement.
{"material": "Pbam PbZrO₃(011) on P-3m1 Mg₃Nb₆O₁₁(10-10)", "family": "junctions of semiconductors and insulators", "design": {"substrate": "Mg3Nb6O11", "film": "PbZrO3", "fit": 1}, "method": "One abrupt interface between two stoichiometric slabs in vacuum, at 0 K, with the film strained to the substrate. Indices are on the axes of each space group's standard setting. Each crystal was relaxed beforehand in r²SCAN+rVV10 in VASP. The learned potential PET-MAD ranked its faces and endings, and with D3 chose the arrangement, and but for magnetic metals and some other magnets set the film's thinning and inner displacements and each slab's far face, which DFT holds as they are. r²SCAN+rVV10 in our DFT code (PAW, 480 eV, dipole correction) relaxed up to 6 Å on each side of the interface, and the same atoms of each slab alone, for up to three pairs of endings. The values are those of the pair with the highest work of separation less the cost of its two cuts, which is the potential's less what the bare slabs gain in DFT. Band edges are those of the unstrained bulk crystals in HSE06, plus any spin–orbit shift from r²SCAN in VASP, lined up by the atoms' potentials in each slab's middle, and followed to the interface along any field there.", "check_against_measurements": {"summary": "The valence offsets were compared with published measurements on 103 pairs, whatever face was measured, and the conduction offsets on 40, many of them derived from measured gaps. They were 0.91 and 0.93 eV off (root mean square). Half of the valence offsets were within 0.38 eV, but 19 missed by over 1 eV, and the worst by 3.9 eV. Sorted afterwards, those with a face that is said to be made neutral by a partly filled plane, or with a warning of a field, did no better than predicting no change, and those with a gap of over 6 eV were about 1.2 eV off. The work and the dipole are unchecked. About a fifth of the library was added after this comparison: most of its magnets, ordered alloys and semimetals, every crystal of over 24 atoms, and those with Pr, Nd or a noble gas.", "properties": {"valence offset": {"bar": "missed, with a mean error in a change of 0.92 eV, against a bar of 0.35 and 1.76 for predicting no change", "least_change_taken_as_resolved": "0.95 eV"}, "conduction offset": {"bar": "missed, with a mean error in a change of 0.70 eV, against a bar of 0.35 and 1.42 for predicting no change", "least_change_taken_as_resolved": "0.95 eV"}}}, "warnings": ["Only those faces of PbZrO₃ that have small cells were tried, so it may have one of lower energy.", "Nothing tests how far the two crystals would react in time, or whether this interface could be grown. Other faces, endings or oxygen contents can give very different values."], "caution": "Some of these results are doubtful; see the notes after them.", "substrate": {"formula": "Mg3Nb6O11", "space_group": "P-3m1", "lattice_lengths_A": [6.031, 6.031, 7.445], "face": "(10-10)", "cells_in_the_ending": 1, "outer_planes_before_relaxing": "O, MgNbO₂ at 0.9 Å, Nb₂O₂ at 1.8 Å, MgO at 2.6 Å (the cut goes through a plane of O₂, and leaves it partly filled, with O)", "on_the_relaxed_bare_face": "each element's outermost atom lies at a depth of 0.0 Å for O, 0.9 Å for Nb and 1.1 Å for Mg", "hse06_gap_eV": 1.18, "r2scan_rvv10_gap_without_spin_orbit_coupling_eV": 0.48, "spin_orbit_coupling_included": true, "bare_ionisation_energy_eV": 4.44, "bare_electron_affinity_eV": 3.26}, "film": {"formula": "PbZrO3", "space_group": "Pbam", "lattice_lengths_A": [5.88, 11.804, 8.193], "face": "(011)", "cells_in_the_ending": 1, "outer_planes_before_relaxing": "O, O at 0.4 Å, Pb₂Zr₂O at 1.1 Å, O at 1.4 Å (the cut goes through a plane of O₂, and leaves it partly filled, with O)", "on_the_relaxed_bare_face": "each element's outermost atom lies at a depth of 0.0 Å for O, 0.7 Å for Pb and 1.6 Å for Zr", "note": "The lattice lengths are the unstrained crystal's, and the bare levels the strained film's.", "hse06_gap_eV": 3.53, "r2scan_rvv10_gap_without_spin_orbit_coupling_eV": 3.12, "spin_orbit_coupling_included": true, "bare_ionisation_energy_eV": 6.78, "bare_electron_affinity_eV": 3.25}, "fit": "1 cell of PbZrO₃(011) on 2 of Mg₃Nb₆O₁₁(10-10), with [100] along [1-210], in 89.8 Å² and 320 atoms; the film is strained by +3.6% and +2.6% in the plane and −2.2% along its normal", "values": {"valence_offset_eV": -2.47, "conduction_offset_eV": -0.12, "work_of_separation_J_per_m2": 2.59, "shortest_distance_across_A": 1.97, "interface_dipole_eV": -0.13, "alignment": "between types I and II, as the two conduction edges are nearly level"}, "standard_errors": {}, "definitions": {"valence_offset_eV": "The film's valence edge less the substrate's.", "conduction_offset_eV": "The film's conduction edge less the substrate's.", "work_of_separation_J_per_m2": "The energy to part the interface into two relaxed slabs, with the film still strained.", "shortest_distance_across_A": "The shortest distance between an atom of the substrate and one of the film.", "interface_dipole_eV": "How far joining raises the film's levels against the substrate's, from where a common vacuum level puts them."}, "search": ["the learned potential PET-MAD, with D3's dispersion, relaxed 32 placings, and has a work of separation of 2.74 J/m² for this one", "Mg₃Nb₆O₁₁ ends, before relaxing and in one cell of its face, in O, MgNbO₂ at 0.9 Å, Nb₂O₂ at 1.8 Å, MgO at 2.6 Å (the cut goes through a plane of O₂, and leaves it partly filled, with O)", "PbZrO₃ ends, before relaxing and in one cell of its face, in O, O at 0.4 Å, Pb₂Zr₂O at 1.1 Å, O at 1.4 Å (the cut goes through a plane of O₂, and leaves it partly filled, with O)"], "other_endings": [], "bonding": "shortest distance across 1.97 Å (O–Mg, the film's atom first); contacts within 1.17 times their covalent radii and 0.7 Å of both atoms' shortest: O–Mg 2.2 per nm² at 1.97–2.02 Å, O–Nb 4.5 per nm² at 2.09–2.12 Å, Zr–O 4.5 per nm² at 2.17–2.26 Å, Pb–O 2.2 per nm² at 2.37–2.46 Å", "structure": {"cell_A": [[6.031, 0.0, 0.0], [0.0, 14.89, 0.0], [0.0, 0.0, 60.48]], "symbols": "O Mg O O Nb O O Nb Nb Mg O Nb Nb O O Nb O Mg O O O Mg O O Nb O O Nb Nb Mg O Nb Nb O O Nb O Mg O O O Mg O O Nb O O Nb Nb Mg O Nb Nb O O Nb O Mg O O O Mg O O Nb O O Nb Nb Mg O Nb Nb O O Nb O Mg O O O Mg O O Nb O O Nb Nb Mg O Nb Nb O O Nb O Mg O O O Mg O O Nb O O Nb Nb Mg O Nb Nb O O Nb O Mg O O O Mg O O Nb O O Nb Nb Mg O Nb Nb O O Nb O Mg O O O Mg O O Nb O O Nb Nb Mg O Nb Nb O O Nb O Mg O O O Mg O O Nb O O Nb Nb Mg O Nb Nb O O Nb O Mg O O O Mg O O Nb O O Nb Nb Mg O Nb Nb O O Nb O Mg O O O O O Pb Zr Zr Pb O O O O O O Pb Zr Zr Pb O O O O O O Pb Zr Zr Pb O O O O O O Pb Zr Zr Pb O O O O O O Pb Zr Zr Pb O O O O O O Pb Zr Zr Pb O O O O O O Pb Zr Zr Pb O O O O O O Pb Zr Zr Pb O O O O O O Pb Zr Zr Pb O O O O O O Pb Zr Zr Pb O O O O O O Pb Zr Zr Pb O O O O O O Pb Zr Zr Pb O O O", "substrate_atoms": 200, "positions_from_the_learned_potential_A": [[4.82, 3.7, 6.99], [3.03, 0.42, 8.12], [3.0, 5.99, 7.92], [0.07, 6.16, 8.07], [5.97, 2.56, 7.98], [4.64, 1.26, 8.78], [1.44, 1.28, 8.72], [4.67, 4.86, 8.65], [1.47, 4.98, 8.83], [0.01, 0.01, 9.64], [3.04, 3.73, 9.57], [1.42, 2.62, 10.37], [4.66, 2.61, 10.39], [1.44, 6.15, 10.46], [4.62, 6.17, 10.4], [6.01, 4.86, 11.21], [0.02, 1.3, 11.23], [3.07, 6.89, 11.38], [3.03, 1.41, 11.31], [1.5, 3.71, 12.2], [4.51, 3.72, 12.2], [0.0, 0.57, 13.09], [0.0, 6.05, 13.09], [3.02, 6.16, 13.2], [3.02, 2.58, 13.21], [1.6, 1.28, 14.01], [4.43, 1.28, 14.01], [1.62, 4.86, 14.02], [4.41, 4.86, 14.02], [3.02, 0.0, 14.83], [6.03, 3.72, 14.83], [4.41, 2.58, 15.63], [1.62, 2.58, 15.63], [4.43, 6.16, 15.64], [1.6, 6.16, 15.64], [3.02, 4.86, 16.44], [3.02, 1.28, 16.46], [6.03, 6.88, 16.57], [6.03, 1.39, 16.57], [4.52, 3.72, 17.44], [1.51, 3.72, 17.44], [3.02, 0.57, 18.31], [3.02, 6.05, 18.31], [6.03, 6.16, 18.42], [0.0, 2.58, 18.44], [4.62, 1.28, 19.23], [1.41, 1.28, 19.23], [4.63, 4.86, 19.24], [1.4, 4.86, 19.24], [6.03, 0.0, 20.05], [3.02, 3.72, 20.05], [1.4, 2.58, 20.86], [4.63, 2.58, 20.86], [1.41, 6.16, 20.86], [4.62, 6.16, 20.86], [6.03, 4.86, 21.66], [6.03, 1.28, 21.68], [3.02, 6.88, 21.79], [3.02, 1.39, 21.79], [1.51, 3.72, 22.66], [4.52, 3.72, 22.66], [0.0, 0.57, 23.53], [0.0, 6.05, 23.53], [3.02, 6.16, 23.64], [3.02, 2.58, 23.66], [1.6, 1.28, 24.46], [4.43, 1.28, 24.46], [1.62, 4.86, 24.47], [4.41, 4.86, 24.47], [3.02, 0.0, 25.27], [6.03, 3.72, 25.27], [4.41, 2.58, 26.08], [1.62, 2.58, 26.08], [4.43, 6.16, 26.09], [1.6, 6.16, 26.09], [3.02, 4.86, 26.89], [3.02, 1.28, 26.9], [6.03, 6.88, 27.01], [6.03, 1.39, 27.01], [4.52, 3.73, 27.88], [1.5, 3.73, 27.88], [3.02, 0.56, 28.78], [3.02, 6.03, 28.76], [0.0, 6.16, 28.86], [6.03, 2.57, 28.89], [4.64, 1.27, 29.66], [1.39, 1.27, 29.65], [4.65, 4.86, 29.7], [1.39, 4.87, 29.71], [6.02, 0.0, 30.53], [3.02, 3.72, 30.47], [1.43, 2.56, 31.3], [4.6, 2.56, 31.3], [1.41, 6.16, 31.33], [4.63, 6.16, 31.32], [0.0, 4.83, 32.08], [0.0, 1.34, 32.17], [3.02, 6.92, 32.24], [3.02, 1.37, 31.99], [4.66, 3.62, 33.12], [4.82, 11.14, 6.99], [3.03, 7.86, 8.12], [3.0, 13.44, 7.92], [0.07, 13.6, 8.07], [5.97, 10.0, 7.98], [4.64, 8.7, 8.78], [1.44, 8.73, 8.72], [4.67, 12.31, 8.65], [1.47, 12.43, 8.83], [0.01, 7.45, 9.64], [3.04, 11.18, 9.57], [1.42, 10.06, 10.37], [4.66, 10.06, 10.39], [1.44, 13.6, 10.46], [4.62, 13.62, 10.4], [6.01, 12.31, 11.21], [0.02, 8.74, 11.23], [3.07, 14.34, 11.38], [3.03, 8.86, 11.31], [1.5, 11.16, 12.2], [4.51, 11.17, 12.2], [0.0, 8.01, 13.09], [0.0, 13.5, 13.09], [3.02, 13.61, 13.2], [3.02, 10.03, 13.21], [1.6, 8.73, 14.01], [4.43, 8.73, 14.01], [1.62, 12.31, 14.02], [4.41, 12.31, 14.02], [3.02, 7.45, 14.83], [6.03, 11.17, 14.83], [4.41, 10.03, 15.63], [1.62, 10.03, 15.63], [4.43, 13.61, 15.64], [1.6, 13.61, 15.64], [3.02, 12.31, 16.44], [3.02, 8.73, 16.46], [6.03, 14.32, 16.57], [6.03, 8.84, 16.57], [4.52, 11.17, 17.44], [1.51, 11.17, 17.44], [3.02, 8.01, 18.31], [3.02, 13.5, 18.31], [6.03, 13.61, 18.42], [0.0, 10.03, 18.44], [4.62, 8.73, 19.23], [1.41, 8.73, 19.23], [4.63, 12.31, 19.24], [1.4, 12.31, 19.24], [6.03, 7.45, 20.05], [3.02, 11.17, 20.05], [1.4, 10.03, 20.86], [4.63, 10.03, 20.86], [1.41, 13.61, 20.86], [4.62, 13.61, 20.86], [6.03, 12.31, 21.66], [6.03, 8.73, 21.68], [3.02, 14.32, 21.79], [3.02, 8.84, 21.79], [1.51, 11.17, 22.66], [4.52, 11.17, 22.66], [0.0, 8.01, 23.53], [0.0, 13.5, 23.53], [3.02, 13.61, 23.64], [3.02, 10.03, 23.66], [1.6, 8.73, 24.46], [4.43, 8.73, 24.46], [1.62, 12.31, 24.47], [4.41, 12.31, 24.47], [3.02, 7.45, 25.27], [6.03, 11.17, 25.27], [4.41, 10.03, 26.08], [1.62, 10.03, 26.08], [4.43, 13.61, 26.09], [1.6, 13.61, 26.09], [3.02, 12.31, 26.89], [3.02, 8.73, 26.9], [6.03, 14.32, 27.01], [6.03, 8.84, 27.01], [4.52, 11.18, 27.88], [1.5, 11.18, 27.88], [3.02, 8.0, 28.77], [3.01, 13.48, 28.76], [6.02, 13.61, 28.86], [6.03, 10.02, 28.88], [4.64, 8.71, 29.66], [1.39, 8.72, 29.65], [4.64, 12.31, 29.71], [1.38, 12.32, 29.7], [0.0, 7.45, 30.52], [3.01, 11.17, 30.47], [1.43, 10.01, 31.29], [4.6, 10.01, 31.29], [1.4, 13.61, 31.33], [4.61, 13.61, 31.35], [6.03, 12.28, 32.08], [6.03, 8.79, 32.19], [3.0, 14.36, 32.29], [3.02, 8.83, 31.99], [4.64, 11.06, 33.11], [2.53, 3.84, 53.49], [3.68, 10.98, 53.1], [5.87, 8.7, 52.15], [2.49, 1.71, 52.75], [3.12, 12.4, 51.89], [2.92, 4.87, 51.92], [3.69, 8.85, 52.61], [0.44, 1.44, 51.9], [1.5, 13.56, 51.82], [4.56, 13.65, 51.43], [1.48, 6.05, 51.29], [4.56, 5.94, 51.48], [3.08, 3.17, 50.84], [0.17, 10.53, 50.68], [0.14, 14.64, 50.75], [6.01, 7.23, 50.72], [5.82, 3.14, 50.47], [2.61, 11.12, 50.43], [4.21, 8.52, 50.06], [1.15, 8.76, 49.68], [1.75, 0.75, 49.5], [4.85, 1.23, 49.55], [0.32, 13.27, 49.08], [3.45, 6.1, 48.8], [2.97, 2.27, 48.91], [3.04, 9.73, 48.94], [2.64, 13.58, 48.82], [5.77, 6.28, 48.77], [4.41, 3.79, 48.29], [1.41, 3.56, 48.32], [4.55, 10.87, 48.08], [1.51, 10.77, 47.76], [2.84, 8.2, 47.5], [5.69, 0.93, 47.32], [0.08, 4.75, 47.32], [5.94, 12.2, 47.32], [0.37, 8.53, 47.31], [3.31, 1.3, 47.11], [1.67, 13.51, 46.73], [4.7, 13.7, 46.61], [4.33, 5.79, 46.34], [1.33, 5.97, 46.22], [5.72, 3.31, 45.84], [2.63, 10.98, 45.64], [3.09, 7.3, 45.64], [2.92, 14.74, 45.63], [3.34, 3.67, 45.64], [0.16, 11.29, 45.46], [1.52, 8.77, 45.11], [4.52, 8.62, 44.97], [1.5, 1.01, 44.7], [4.54, 0.85, 44.55], [3.18, 13.23, 44.21], [0.32, 5.95, 44.02], [5.93, 9.78, 44.03], [0.08, 2.33, 44.02], [5.64, 13.55, 44.03], [2.7, 6.32, 43.82], [4.35, 3.66, 43.44], [1.32, 3.83, 43.32], [1.68, 10.82, 43.05], [4.68, 10.99, 42.93], [0.29, 8.33, 42.55], [3.39, 1.1, 42.34], [2.92, 12.32, 42.34], [3.1, 4.87, 42.34], [2.67, 8.7, 42.35], [5.85, 1.42, 42.16], [4.5, 13.79, 41.82], [1.5, 13.65, 41.67], [4.51, 6.03, 41.4], [1.47, 5.87, 41.26], [2.84, 3.36, 40.92], [5.69, 10.98, 40.73], [0.08, 14.8, 40.73], [5.94, 7.36, 40.73], [0.37, 3.69, 40.73], [3.31, 11.35, 40.53], [1.67, 8.67, 40.14], [4.7, 8.86, 40.03], [4.33, 0.95, 39.76], [1.33, 1.13, 39.63], [5.72, 13.36, 39.25], [2.63, 6.14, 39.06], [3.09, 2.46, 39.05], [2.92, 9.9, 39.05], [3.34, 13.72, 39.05], [0.16, 6.43, 38.87], [1.5, 3.88, 38.47], [4.55, 3.73, 38.4], [1.48, 11.04, 38.18], [4.61, 10.87, 38.09], [3.23, 8.41, 37.58], [0.38, 1.14, 37.54], [5.96, 4.85, 37.46], [6.01, 12.22, 37.49], [5.62, 8.71, 37.65], [2.74, 1.32, 37.32], [4.35, 13.58, 36.69], [1.24, 13.81, 36.61], [1.5, 6.1, 36.39], [4.61, 6.1, 36.41], [0.05, 3.63, 35.76], [3.05, 11.5, 34.85], [2.95, 7.45, 35.75], [3.11, 0.04, 35.76], [2.99, 4.15, 34.86], [0.03, 11.3, 35.6], [4.67, 8.54, 35.0], [1.5, 8.61, 34.93], [4.61, 1.03, 34.86], [1.42, 1.04, 34.83], [2.81, 13.61, 34.12], [5.95, 6.53, 34.63], [0.03, 9.83, 34.28], [0.0, 2.35, 34.26], [0.21, 13.93, 34.61], [3.12, 6.23, 34.04], [1.38, 3.62, 33.12], [1.39, 11.07, 33.1]], "relaxed_positions_A": [[4.82, 3.7, 6.99], [3.03, 0.42, 8.12], [3.0, 5.99, 7.92], [0.07, 6.16, 8.07], [5.97, 2.56, 7.98], [4.64, 1.26, 8.78], [1.44, 1.28, 8.72], [4.67, 4.86, 8.65], [1.47, 4.98, 8.83], [0.01, 0.01, 9.64], [3.04, 3.73, 9.57], [1.42, 2.62, 10.37], [4.66, 2.61, 10.39], [1.44, 6.15, 10.46], [4.62, 6.17, 10.4], [6.01, 4.86, 11.21], [0.02, 1.3, 11.23], [3.07, 6.89, 11.38], [3.03, 1.41, 11.31], [1.5, 3.71, 12.2], [4.51, 3.72, 12.2], [0.0, 0.57, 13.09], [0.0, 6.05, 13.09], [3.02, 6.16, 13.2], [3.02, 2.58, 13.21], [1.6, 1.28, 14.01], [4.43, 1.28, 14.01], [1.62, 4.86, 14.02], [4.41, 4.86, 14.02], [3.02, 0.0, 14.83], [6.03, 3.72, 14.83], [4.41, 2.58, 15.63], [1.62, 2.58, 15.63], [4.43, 6.16, 15.64], [1.6, 6.16, 15.64], [3.02, 4.86, 16.44], [3.02, 1.28, 16.46], [6.03, 6.88, 16.57], [6.03, 1.39, 16.57], [4.52, 3.72, 17.44], [1.51, 3.72, 17.44], [3.02, 0.57, 18.31], [3.02, 6.05, 18.31], [6.03, 6.16, 18.42], [0.0, 2.58, 18.44], [4.62, 1.28, 19.23], [1.41, 1.28, 19.23], [4.63, 4.86, 19.24], [1.4, 4.86, 19.24], [6.03, 0.0, 20.05], [3.02, 3.72, 20.05], [1.4, 2.58, 20.86], [4.63, 2.58, 20.86], [1.41, 6.16, 20.86], [4.62, 6.16, 20.86], [6.03, 4.86, 21.66], [6.03, 1.28, 21.68], [3.02, 6.88, 21.79], [3.02, 1.39, 21.79], [1.51, 3.72, 22.66], [4.52, 3.72, 22.66], [0.0, 0.57, 23.53], [0.0, 6.05, 23.53], [3.02, 6.16, 23.64], [3.02, 2.58, 23.66], [1.6, 1.28, 24.46], [4.43, 1.28, 24.46], [1.62, 4.86, 24.47], [4.41, 4.86, 24.47], [3.02, 0.0, 25.27], [6.03, 3.72, 25.27], [4.41, 2.58, 26.08], [1.62, 2.58, 26.08], [4.43, 6.16, 26.09], [1.6, 6.16, 26.09], [3.02, 4.86, 26.89], [3.02, 1.28, 26.9], [6.03, 6.88, 27.01], [6.03, 1.39, 27.01], [4.52, 3.73, 27.89], [1.51, 3.73, 27.89], [3.02, 0.56, 28.77], [3.02, 6.04, 28.76], [0.01, 6.16, 28.87], [6.03, 2.58, 28.88], [4.64, 1.27, 29.67], [1.39, 1.27, 29.67], [4.64, 4.87, 29.69], [1.4, 4.87, 29.69], [6.03, 0.01, 30.53], [3.02, 3.74, 30.5], [1.45, 2.56, 31.29], [4.59, 2.57, 31.29], [1.42, 6.15, 31.32], [4.63, 6.15, 31.31], [0.01, 4.83, 32.09], [0.01, 1.34, 32.2], [3.03, 6.91, 32.21], [3.02, 1.37, 31.99], [4.66, 3.6, 33.13], [4.82, 11.14, 6.99], [3.03, 7.86, 8.12], [3.0, 13.44, 7.92], [0.07, 13.6, 8.07], [5.97, 10.0, 7.98], [4.64, 8.7, 8.78], [1.44, 8.73, 8.72], [4.67, 12.31, 8.65], [1.47, 12.43, 8.83], [0.01, 7.45, 9.64], [3.04, 11.18, 9.57], [1.42, 10.06, 10.37], [4.66, 10.06, 10.39], [1.44, 13.6, 10.46], [4.62, 13.62, 10.4], [6.01, 12.31, 11.21], [0.02, 8.74, 11.23], [3.07, 14.34, 11.38], [3.03, 8.86, 11.31], [1.5, 11.16, 12.2], [4.51, 11.17, 12.2], [0.0, 8.01, 13.09], [0.0, 13.5, 13.09], [3.02, 13.61, 13.2], [3.02, 10.03, 13.21], [1.6, 8.73, 14.01], [4.43, 8.73, 14.01], [1.62, 12.31, 14.02], [4.41, 12.31, 14.02], [3.02, 7.45, 14.83], [6.03, 11.17, 14.83], [4.41, 10.03, 15.63], [1.62, 10.03, 15.63], [4.43, 13.61, 15.64], [1.6, 13.61, 15.64], [3.02, 12.31, 16.44], [3.02, 8.73, 16.46], [6.03, 14.32, 16.57], [6.03, 8.84, 16.57], [4.52, 11.17, 17.44], [1.51, 11.17, 17.44], [3.02, 8.01, 18.31], [3.02, 13.5, 18.31], [6.03, 13.61, 18.42], [0.0, 10.03, 18.44], [4.62, 8.73, 19.23], [1.41, 8.73, 19.23], [4.63, 12.31, 19.24], [1.4, 12.31, 19.24], [6.03, 7.45, 20.05], [3.02, 11.17, 20.05], [1.4, 10.03, 20.86], [4.63, 10.03, 20.86], [1.41, 13.61, 20.86], [4.62, 13.61, 20.86], [6.03, 12.31, 21.66], [6.03, 8.73, 21.68], [3.02, 14.32, 21.79], [3.02, 8.84, 21.79], [1.51, 11.17, 22.66], [4.52, 11.17, 22.66], [0.0, 8.01, 23.53], [0.0, 13.5, 23.53], [3.02, 13.61, 23.64], [3.02, 10.03, 23.66], [1.6, 8.73, 24.46], [4.43, 8.73, 24.46], [1.62, 12.31, 24.47], [4.41, 12.31, 24.47], [3.02, 7.45, 25.27], [6.03, 11.17, 25.27], [4.41, 10.03, 26.08], [1.62, 10.03, 26.08], [4.43, 13.61, 26.09], [1.6, 13.61, 26.09], [3.02, 12.31, 26.89], [3.02, 8.73, 26.9], [6.03, 14.32, 27.01], [6.03, 8.84, 27.01], [4.52, 11.17, 27.89], [1.51, 11.17, 27.89], [3.01, 8.01, 28.77], [3.01, 13.49, 28.76], [6.02, 13.61, 28.87], [6.03, 10.03, 28.88], [4.64, 8.71, 29.67], [1.39, 8.71, 29.67], [4.63, 12.32, 29.69], [1.39, 12.32, 29.69], [0.0, 7.45, 30.53], [3.01, 11.19, 30.49], [1.44, 10.01, 31.28], [4.59, 10.01, 31.28], [1.41, 13.6, 31.32], [4.6, 13.59, 31.33], [6.02, 12.28, 32.08], [6.03, 8.8, 32.23], [3.0, 14.35, 32.26], [3.02, 8.82, 31.99], [4.64, 11.05, 33.11], [2.53, 3.81, 53.47], [3.68, 10.96, 53.09], [5.88, 8.67, 52.14], [2.49, 1.69, 52.74], [3.13, 12.37, 51.88], [2.92, 4.84, 51.91], [3.7, 8.82, 52.6], [0.45, 1.41, 51.89], [1.5, 13.53, 51.81], [4.57, 13.62, 51.42], [1.48, 6.02, 51.28], [4.56, 5.91, 51.47], [3.09, 3.14, 50.82], [0.17, 10.5, 50.67], [0.14, 14.61, 50.74], [6.01, 7.2, 50.71], [5.82, 3.12, 50.46], [2.61, 11.09, 50.42], [4.21, 8.49, 50.05], [1.15, 8.73, 49.67], [1.76, 0.72, 49.49], [4.86, 1.2, 49.54], [0.32, 13.24, 49.07], [3.45, 6.07, 48.78], [2.98, 2.24, 48.89], [3.05, 9.7, 48.93], [2.64, 13.55, 48.8], [5.77, 6.25, 48.76], [4.42, 3.76, 48.28], [1.42, 3.53, 48.31], [4.55, 10.84, 48.07], [1.52, 10.74, 47.75], [2.84, 8.17, 47.49], [5.69, 0.9, 47.31], [0.09, 4.73, 47.31], [5.94, 12.17, 47.31], [0.37, 8.5, 47.3], [3.31, 1.27, 47.1], [1.67, 13.48, 46.72], [4.7, 13.67, 46.6], [4.33, 5.76, 46.33], [1.34, 5.94, 46.21], [5.73, 3.28, 45.83], [2.63, 10.95, 45.63], [3.09, 7.27, 45.63], [2.92, 14.71, 45.62], [3.34, 3.64, 45.63], [0.17, 11.26, 45.44], [1.52, 8.75, 45.1], [4.52, 8.59, 44.96], [1.51, 0.98, 44.69], [4.54, 0.82, 44.54], [3.19, 13.2, 44.2], [0.33, 5.93, 44.01], [5.93, 9.75, 44.02], [0.08, 2.3, 44.01], [5.65, 13.52, 44.01], [2.71, 6.29, 43.81], [4.36, 3.63, 43.43], [1.33, 3.8, 43.31], [1.68, 10.79, 43.04], [4.68, 10.97, 42.92], [0.3, 8.31, 42.53], [3.39, 1.07, 42.33], [2.93, 12.29, 42.33], [3.1, 4.84, 42.33], [2.68, 8.67, 42.34], [5.85, 1.4, 42.15], [4.5, 13.76, 41.81], [1.51, 13.62, 41.66], [4.51, 6.0, 41.39], [1.48, 5.85, 41.25], [2.84, 3.33, 40.91], [5.69, 10.95, 40.72], [0.09, 14.77, 40.72], [5.94, 7.33, 40.72], [0.37, 3.66, 40.72], [3.31, 11.32, 40.52], [1.67, 8.64, 40.13], [4.7, 8.83, 40.02], [4.33, 0.92, 39.75], [1.34, 1.1, 39.62], [5.73, 13.33, 39.24], [2.63, 6.11, 39.04], [3.09, 2.43, 39.04], [2.92, 9.87, 39.04], [3.34, 13.69, 39.04], [0.16, 6.42, 38.87], [1.5, 3.87, 38.51], [4.56, 3.72, 38.43], [1.48, 11.02, 38.19], [4.61, 10.84, 38.1], [3.23, 8.37, 37.59], [0.38, 1.09, 37.49], [5.97, 4.82, 37.44], [6.02, 12.19, 37.47], [5.62, 8.66, 37.6], [2.74, 1.32, 37.31], [4.33, 13.57, 36.74], [1.23, 13.79, 36.63], [1.53, 6.05, 36.4], [4.62, 6.09, 36.43], [0.06, 3.59, 35.78], [3.05, 11.47, 34.82], [2.91, 7.43, 35.76], [3.13, 0.02, 35.76], [2.97, 4.13, 34.85], [0.01, 11.29, 35.59], [4.67, 8.53, 35.05], [1.47, 8.61, 34.97], [4.64, 0.99, 34.89], [1.41, 1.02, 34.87], [2.78, 13.61, 34.12], [5.84, 6.51, 34.58], [0.02, 9.81, 34.24], [0.0, 2.32, 34.23], [0.28, 13.91, 34.57], [3.21, 6.24, 34.05], [1.39, 3.61, 33.13], [1.39, 11.05, 33.1]], "largest_force_eV_per_A": 0.02}, "notes_on_the_results": {"warnings": ["Mg₃Nb₆O₁₁'s bare levels, and so the dipole, are those of its partly filled plane, and may be far from a real surface's. So may the line-up, where the crystals hardly bond.", "In the slab of PbZrO₃, the elements' potentials have shifted from the bulk's by amounts that differ by 0.32 eV, and their mean places its edges.", "PbZrO₃'s bare levels, and so the dipole, are those of its partly filled plane, and may be far from a real surface's. So may the line-up, where the crystals hardly bond.", "The joined cell has rearranged, moving an atom of O in PbZrO₃ by 2.8 Å, and another search could end elsewhere."]}, "run_times": ["structure search with the learned potential PET-MAD and D3 (320 atoms): 853 s on 16 vCPUs (Intel Xeon).", "r²SCAN+rVV10 potentials and edges of a bulk crystal in our DFT code, 2 runs (20 to 40 atoms): 6 to 16 s each on 16 vCPUs (AMD EPYC, Intel Xeon).", "HSE06 band edges of a bulk crystal in our DFT code (20 atoms): 12 s on 16 vCPUs (AMD EPYC).", "HSE06 band edges of a bulk crystal in our DFT code (40 atoms): 50 s on 60 vCPUs (AMD EPYC).", "r²SCAN+rVV10 relaxation of a slab in our DFT code (320 atoms): 1,390 s on 60 vCPUs (Intel Xeon).", "r²SCAN+rVV10 single point of a slab in our DFT code (320 atoms): 458 s on 60 vCPUs (Intel Xeon).", "r²SCAN+rVV10 relaxation of a slab in our DFT code, 2 runs (120 to 200 atoms): 162 to 643 s each on 16 vCPUs (AMD EPYC).", "r²SCAN+rVV10 single point of a slab in our DFT code, 2 runs (120 to 200 atoms): 102 to 140 s each on 16 vCPUs (AMD EPYC, Intel Xeon)."]}